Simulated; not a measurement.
{"property": "local vibrational modes of a defect", "host": "3C-SiC", "formula": "SiC", "defect": "C on a site of Si paired with O on a site of C", "symbol": "C_Si–O_C", "charge": "+2", "space_group_of_the_host": "F-43m", "series": ["Local modes of C on a site of Si paired with another defect, in 3C-SiC", "Local modes of C_Si–O_C in 3C-SiC, by charge", "Local modes of C_Si–O_C(+2) across hosts"], "method": "Every value is calculated by DFT, and not measured, in the plane-wave PAW program VASP 6.6.1, and is in the meta-GGA r²SCAN unless it's under another method's name. The cell has 90 sites, on the lattice of r²SCAN in our DFT code, with one mean-value k-point, a cutoff of 500 eV and the PAW files C_GW_new, O_GW_new and Si. Its charge has a uniform background, and its forces no correction for that. Each run began with a rough one in PBEsol, from neutral atoms, whose mismatch in charge can set off a BRMIX warning there. The form and spin that it starts from were the lowest at this charge in HSE06, in a search of many sites, shapes and spins in our DFT code, on an earlier build, in which this charge is stable for some Fermi levels. That leaves out states whose carrier spreads into the host's bands. Such a search misses a lower form in about 4% of cases. r²SCAN relaxed that start, and moved each light atom (C#2 and O#1) by ±0.02 Å along three axes. The other force constants began as the perfect supercell's in r²SCAN, with guessed springs for new bonds. Those that a local mode needs were then calculated, by further moves along it, until at least 95% of it lay along calculated moves. That analysis is by our own code. To compare methods, the screened hybrid HSE06 and the GGAs PBEsol and RPBE were each set to relax the defect in that cell, and to move it there along the highest of those modes, up to three (only the highest of a degenerate set), allowing for a small change in their shape. All keep that one lattice. Each method's own would change its values. There is no dispersion term, spin–orbit coupling, temperature or zero-point expansion of the lattice.", "lab_check": "For modes of heavier atoms, r²SCAN passed a check against 45 measured lines in semiconductors, with none in an oxide. It found no mode for one. Its harmonic values of the rest were 2.0% off on average and 9% at worst, and its changes between defects in one host were 8% off, with the right sign in 269 of the 270 that were over 3%. HSE06 was about 2% off, and PBEsol and RPBE 3 to 4% too low. Over both H and heavier atoms, 45 isotope shifts were 4.6% off. Most of the measured lines were read in abstracts, reviews and tables, and no mode in a gap of the host's bands was among them.", "known_error": "In 95 defects in oxides, nitrides and other crystals with wide gaps, a cell of about twice this size changed local modes by 0.5% on average and 2.6% at most, but for one that relaxed otherwise. A 2×2×2 k-mesh changed those of about 120 defects by 0.2% on average and 3% at most. Harder PAW files at 950 eV changed 115 defects' modes by 0.5% on average and 7% at most. Moving every atom changed three defects' by at most 0.2%. A mode near a band's edge can count as local in one cell and not in another, and one can be missed if it's weakly localised, above all in a gap, or if it lies mostly on a displaced neighbour. Under 1,000 cm⁻¹ HSE06's values, which come from its forces, are now and then rough. ", "definitions": "A local mode here lies outside the perfect crystal's phonon bands (over 1% above their top, or in a gap and 2.5% clear of them), and has at least 30% of its kinetic energy on the light atoms and their neighbours. The defect's other atoms may have modes of their own, which are given apart, and only where they were calculated and lie over 2% above the bands. The point group is that of the atoms within about 3 Å of the defect, to 0.05 Å. Modes that it makes degenerate are given as one, at their mean, since the cell's shape and its k-points can split them, and can lower the point group too. Wavenumbers are harmonic unless they're called anharmonic, and are for each element's commonest isotope. Whether a mode shows in infrared absorption or Raman scattering isn't calculated. A light atom's force constants and own wavenumbers are with every other atom held, along its three principal axes, and aren't lines of a spectrum. Its quartiles are those of the wavenumbers among which its kinetic energy along that axis is shared once all atoms move. Inside the host's bands these are rough, since they rest mostly on the perfect crystal's force constants, and are no sharp lines. A small v is a vacancy.", "structure_in_r²SCAN": {"shape": "One O lies 0.31 Å from a 4-fold site of C, with 3 Si at 1.84 to 1.85 Å. One C lies 0.50 Å from a 4-fold site of Si, with 3 C at 1.53 Å. Those two atoms are 2.70 Å apart.", "point_group": "C3v", "atoms_Å": {"O#1": "0.000 0.000 0.000", "C#2": "1.559 1.555 -1.567", "C#3": "2.245 0.377 -2.251", "C#4": "0.381 2.241 -2.253", "C#5": "2.243 2.237 -0.386", "Si#6": "-0.956 1.253 0.953", "Si#7": "-0.953 -0.951 -1.258", "Si#8": "1.258 -0.957 0.956"}, "largest_force_left_eV/Å": 0.003}, "electrons_in_r²SCAN": {"net_spin_μB": 0, "least_gap_within_one_spin_at_the_k_point_eV": 1.93, "energies_of_other_net_spins_above_it_unrelaxed_eV": {"2 μB": 1.9}}, "top_of_the_host's_phonon_bands_in_r²SCAN": "965 cm⁻¹, from the force constants of a perfect cell of 216 sites. Those lack the long-range field of the longest longitudinal optical waves, which may lie higher, or in a gap. Without that field a gap among the optical bands can also close, and a mode in it then isn't listed.", "local_modes": [{"r²SCAN_wavenumber_cm⁻¹": 1013, "degeneracy": 2, "split_in_this_cell_into_cm⁻¹": [1014, 1012], "lies": "5% above the host's phonon bands, but so near them that the longest longitudinal optical waves, which the cell lacks, may reach it", "shares_of_its_kinetic_energy": {"C#2": 0.53, "C#3": 0.11, "C#5": 0.11, "C#4": 0.1}, "isotopes_in_r²SCAN": [{"change": "¹³C in place of ¹²C at C#2", "wavenumber_cm⁻¹": 993, "shift_cm⁻¹": -20.0}], "by_method_cm⁻¹": {"r²SCAN": 1014, "HSE06": 1044, "PBEsol": 1032, "RPBE": 1020}, "methods'_range_as_%_of_their_mean": 3.0}], "light_atoms_in_r²SCAN": [{"atom": "C#2", "neighbours_Å": {"C#3": 1.525, "C#5": 1.526, "C#4": 1.526}, "principal_axes": [{"axis": "0.12 -0.76 -0.64", "force_constant_eV/Å²": 30.9, "own_wavenumber_cm⁻¹": 836, "quartiles_cm⁻¹": [570, 1010, 1010]}, {"axis": "0.80 -0.31 0.51", "force_constant_eV/Å²": 30.8, "own_wavenumber_cm⁻¹": 835, "quartiles_cm⁻¹": [560, 1010, 1010]}, {"axis": "-0.58 -0.58 0.57", "force_constant_eV/Å²": 21.8, "own_wavenumber_cm⁻¹": 703, "quartiles_cm⁻¹": [570, 770, 810]}]}, {"atom": "O#1", "neighbours_Å": {"Si#6": 1.842, "Si#7": 1.843, "Si#8": 1.847}, "principal_axes": [{"axis": "-0.03 0.73 0.68", "force_constant_eV/Å²": 14.8, "own_wavenumber_cm⁻¹": 502, "quartiles_cm⁻¹": [450, 500, 530]}, {"axis": "0.82 -0.37 0.43", "force_constant_eV/Å²": 14.6, "own_wavenumber_cm⁻¹": 498, "quartiles_cm⁻¹": [440, 490, 530]}, {"axis": "0.57 0.58 -0.59", "force_constant_eV/Å²": 10.6, "own_wavenumber_cm⁻¹": 425, "quartiles_cm⁻¹": [340, 420, 470]}]}], "bonds_by_method_Å": {"mean from C#2 to C#3, C#5 and C#4": {"r²SCAN": 1.526, "HSE06": 1.52, "PBEsol": 1.517, "RPBE": 1.523}, "mean from O#1 to Si#6, Si#7 and Si#8": {"r²SCAN": 1.844, "HSE06": 1.842, "PBEsol": 1.846, "RPBE": 1.851}}, "host_crystal": {"primitive_cell_Å": ["2.1783 -2.1783 0.0000", "-2.1783 0.0000 -2.1783", "2.1783 2.1783 0.0000"], "supercell_matrices": {"90 sites": [[1, 2, 4], [-1, 3, 1], [-4, -3, -2]]}}, "run_times": ["r²SCAN relaxation, force constants and local modes, in VASP, in the small cell (90 atoms): 2,148 s on 16 vCPUs (Intel Xeon).", "HSE06 relaxation and displacements, in VASP, in the small cell (90 atoms): 732 s on 16 vCPUs (AMD EPYC).", "PBEsol relaxation and displacements, in VASP, in the small cell (90 atoms): 193 s on 16 vCPUs (Intel Xeon).", "RPBE relaxation and displacements, in VASP, in the small cell (90 atoms): 145 s on 16 vCPUs (AMD EPYC).", "r²SCAN single point at another spin, in VASP, in the small cell (90 atoms): 94 s on 16 vCPUs (Intel Xeon)."]}